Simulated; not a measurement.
{"series": "Adsorption of Zr(NMe2)4 on monoclinic HfO₂(001)", "what_changes": "how the surface is ended", "about": "These values are gathered from the members' own records, and the series may have further members that aren't given here. A pair of members is compared in the methods that have both. The methods disagree on it if two put it in opposite orders, each by more than any stated margin, and it's otherwise too close to tell if one is within that margin. Signs are counted likewise. A percentage is null where the mean size is within the margin. Agreement between methods doesn't show that they're right.", "quantities": [{"quantity": "adsorption energy, in eV", "methods_and_checks": ["Plane-wave PAW DFT, with one adsorbate in a periodic slab's cell. A learned potential proposed the poses, r²SCAN+rVV10 relaxed the best, and the other functionals took its lowest structure, which they relaxed again on metals and left as it was elsewhere, so another form may be lower in them. Each value is for the lowest structure found in which the adsorbate stays whole, counted from the clean slab and the free adsorbate, and is negative for binding. A member that reacted in every start, or in effect in its lowest structure, is missing. Reactions weren't searched for and no barrier was calculated, so a member with no remark on a lower product may be only metastable too. Members can also differ in their cell, as each one's coverage shows, and unlike surfaces in their slab's thickness and in how fully they're ended."], "members": [{"member": "bare monoclinic HfO₂(001)", "note": "0.9 per nm²; N bonded to the surface's Hf at 2.14 Å, with 1 Zr–N bond much stretched; counted from another form of the clean slab, 0.36 eV below its first in r²SCAN+rVV10; its class is unchecked against measurements; its own record has a doubt", "r²SCAN+rVV10": -5.15, "rev-vdW-DF2": -4.43, "RPBE-D3": -4.32, "HSE06-D3": -5.26, "ωB97M-V": -5.56}, {"member": "fluorinated monoclinic HfO₂(001), with 7.6 bridging F per nm²", "note": "0.9 per nm²; N bonded to the surface's Hf at 2.23 Å; counted from a metastable form of the clean slab; its class is unchecked against measurements", "r²SCAN+rVV10": -3.63, "rev-vdW-DF2": -2.88, "RPBE-D3": -2.65, "HSE06-D3": -3.58, "ωB97M-V": -3.91}, {"member": "aminated monoclinic HfO₂(001), with 3.8 bridging NH₂ and 3.8 bridging OH per nm²", "note": "0.9 per nm²; Zr bonded to the surface's O at 2.14 Å, with 1 Zr–N bond much stretched; counted from a metastable form of the clean slab; its class is unchecked against measurements; its own record has a doubt", "r²SCAN+rVV10": -1.59, "rev-vdW-DF2": -1.03, "RPBE-D3": -1.19, "HSE06-D3": -1.72, "ωB97M-V": -1.88}, {"member": "hydroxylated monoclinic HfO₂(001), with 7.6 bridging OH per nm²", "note": "0.9 per nm²; Zr bonded to the surface's O at 2.19 Å; the search also met a lower product of a reaction, at -3.03 eV in r²SCAN+rVV10; its class is unchecked against measurements", "r²SCAN+rVV10": -2.46, "rev-vdW-DF2": -1.8, "RPBE-D3": -1.7, "HSE06-D3": -2.54, "ωB97M-V": -2.76}], "agreement": {"margin": 0.05, "all methods": {"on_each_member's_sign": {"agree": 4, "disagree": 0}, "on_each_pair's_order": {"agree": 6, "disagree": 0}}, "rev-vdW-DF2 against r²SCAN+rVV10": {"on_each_member's_sign": {"agree": 4, "disagree": 0}, "on_each_pair's_order": {"agree": 6, "disagree": 0}, "mean_difference": 0.673, "mean_absolute_difference_as_percent_of_the_mean_size": 21.0, "mean_absolute_difference_in_changes_between_members_as_percent_of_their_mean_size": 5.3}, "RPBE-D3 against r²SCAN+rVV10": {"on_each_member's_sign": {"agree": 4, "disagree": 0}, "on_each_pair's_order": {"agree": 6, "disagree": 0}, "mean_difference": 0.743, "mean_absolute_difference_as_percent_of_the_mean_size": 23.1, "mean_absolute_difference_in_changes_between_members_as_percent_of_their_mean_size": 15.3}, "HSE06-D3 against r²SCAN+rVV10": {"on_each_member's_sign": {"agree": 4, "disagree": 0}, "on_each_pair's_order": {"agree": 6, "disagree": 0}, "mean_difference": -0.0675, "mean_absolute_difference_as_percent_of_the_mean_size": 2.9, "mean_absolute_difference_in_changes_between_members_as_percent_of_their_mean_size": 4.8}, "ωB97M-V against r²SCAN+rVV10": {"on_each_member's_sign": {"agree": 4, "disagree": 0}, "on_each_pair's_order": {"agree": 6, "disagree": 0}, "mean_difference": -0.32, "mean_absolute_difference_as_percent_of_the_mean_size": 10.0, "mean_absolute_difference_in_changes_between_members_as_percent_of_their_mean_size": 3.4}}}]}